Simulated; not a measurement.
{"material": "Cmcm SrSn(001) on C2/m As₂Te₃(100)", "family": "metals on semiconductors and insulators", "design": {"substrate": "As2Te3", "film": "SrSn", "fit": 1}, "method": "One abrupt interface between two stoichiometric slabs in vacuum, at 0 K, with the film strained to the substrate. Indices are on the axes of each space group's standard setting. Each crystal was relaxed beforehand in r²SCAN+rVV10 in VASP. The learned potential PET-MAD ranked its faces and endings, and with D3 chose the arrangement, and but for magnetic metals and some other magnets set the film's thinning and inner displacements and each slab's far face, which DFT holds as they are. r²SCAN+rVV10 in our DFT code (PAW, 480 eV, dipole correction) relaxed up to 6 Å on each side of the interface, and the same atoms of each slab alone, for up to three pairs of endings. The values are those of the pair with the highest work of separation less the cost of its two cuts, which is the potential's less what the bare slabs gain in DFT. Band edges are those of the unstrained bulk crystals in HSE06, plus any spin–orbit shift from r²SCAN in VASP, lined up by the atoms' potentials in each slab's middle, and followed to the interface along any field there.", "check_against_measurements": {"summary": "The barriers were compared with published measurements on 249 pairs, whatever face was measured and with a pair's two barriers related by its measured gap, and were 0.45 eV off for electrons and 0.53 for holes (root mean square), with the largest misses on wide gaps. Their differences between two substrates under one metal beat predicting none, though for electrons only narrowly without the gaps of over 5 eV, but those between two metals on one substrate didn't: they were 0.44 eV off against 0.38, though 70% of those measured at 0.2 eV or more had the right sign. The works were compared with those of 62 pairs, mostly from liquid drops on ceramics or glass and then raised by 28% (the median by which the solid metals' calculated surface energies exceed their liquids' measured surface tensions), and were 0.76 J/m² too high on average, most of all on nitrides, SiC and diamond, and their differences were worse than predicting none (1.04 against 0.54 J/m²). The dipole is unchecked. Where two metals' barriers were calculated to differ by 0.65 eV or more, the measured difference was typically a third of that, so a ranking of metals is the calculation's, and may not hold in real contacts. The 25 electron barriers that were calculated at 0.6 eV or less, with 1.5 eV or more for holes, were 0.5 eV too low on average. About a fifth of the library was added after this comparison: most of its magnets, ordered alloys and semimetals, every crystal of over 24 atoms, and those with Pr, Nd or a noble gas. Eleven electron barriers with those metals, seven of them Cr's, were then 0.77 eV off, or 0.43 without Cr on BN, which was 2.2 eV too low. Three more were stopped unfinished.", "properties": {"electron barrier": {"bar": "missed, with an error in a change of substrate of 0.63 eV, against a bar of 0.40 and 1.31 for predicting no change", "least_change_taken_as_resolved": "0.65 eV"}, "hole barrier": {"bar": "missed, with an error in a change of substrate of 0.80 eV, against a bar of 0.40 and 1.71 for predicting no change", "least_change_taken_as_resolved": "0.8 eV"}}, "failed": {"a barrier's change between two metals on one substrate": "an error of 0.44 eV, against a bar of 0.40 and 0.38 for predicting no change", "work of separation": "an error in a change of 1.04 J/m², against a bar of 0.45 and 0.54 for predicting no change"}}, "known_limit": "Against measurements of liquid metals on crystals with a gap, this method's works of separation did worse than predicting no change. They are those of ideal, clean faces, and can be many times the measured ones, above all on diamond, SiC and nitrides. Our DFT code often warns that a k-mesh, which is shifted off Γ, lacks the crystal's symmetry. For 107 bulk crystals with that warning, the HSE06 gaps were within 0.1 eV of VASP's. Its effect on the slabs is untested.", "warnings": ["Spin–orbit coupling may close or invert As₂Te₃'s gap, which these edges don't allow for, so they may be out by a few tenths of an eV.", "Nothing tests how far the two crystals would react in time, or whether this interface could be grown. Other faces, endings or oxygen contents can give very different values."], "caution": "Some of these results are doubtful; see the notes after them.", "substrate": {"formula": "As2Te3", "space_group": "C2/m", "lattice_lengths_A": [14.653, 4.022, 10.022], "face": "(100)", "cells_in_the_ending": 1, "outer_planes_before_relaxing": "Te, AsTe at 1.3 Å, AsTe at 2.6 Å", "on_the_relaxed_bare_face": "each element's outermost atom lies at a depth of 0.0 Å for Te and 1.2 Å for As", "hse06_gap_eV": 0.67, "r2scan_rvv10_gap_without_spin_orbit_coupling_eV": 0.57, "spin_orbit_coupling_included": true, "bare_ionisation_energy_eV": 4.88, "bare_electron_affinity_eV": 4.22}, "film": {"formula": "SrSn", "space_group": "Cmcm", "lattice_lengths_A": [5.071, 12.067, 4.5], "face": "(001)", "cells_in_the_ending": 1, "outer_planes_before_relaxing": "SrSn, SrSn at 2.2 Å", "on_the_relaxed_bare_face": "each element's outermost atom lies at a depth of 0.0 Å for Sr and 0.1 Å for Sn", "note": "The lattice lengths are the unstrained crystal's, and the bare levels the strained film's.", "bare_work_function_eV": 3.36}, "fit": "4 cells of SrSn(001) on 3 of As₂Te₃(100), with [100] along [001], in 120.9 Å² and 168 atoms; the film is strained by +0.0% and −1.2% in the plane and +0.7% along its normal", "values": {"electron_barrier_eV": 0.08, "hole_barrier_eV": 0.58, "work_of_separation_J_per_m2": 0.91, "shortest_distance_across_A": 2.66, "interface_dipole_eV": -0.94}, "standard_errors": {"electron_barrier_eV": 0.2, "hole_barrier_eV": 0.2, "interface_dipole_eV": 0.2}, "definitions": {"electron_barrier_eV": "The substrate's conduction edge less the Fermi level.", "hole_barrier_eV": "The Fermi level less the substrate's valence edge.", "work_of_separation_J_per_m2": "The energy to part the interface into two relaxed slabs, with the film still strained.", "shortest_distance_across_A": "The shortest distance between an atom of the substrate and one of the film.", "interface_dipole_eV": "How far joining raises the film's levels against the substrate's, from where a common vacuum level puts them.", "standard_errors": "Rough allowances for tied endings, a field in a slab, charge in r²SCAN's bands or a semimetal's gap on the k-mesh. They aren't statistical, and leave out the method's own error."}, "search": ["the learned potential PET-MAD, with D3's dispersion, relaxed 32 placings, and has a work of separation of 0.97 J/m² for this one", "As₂Te₃ ends, before relaxing and in one cell of its face, in Te, AsTe at 1.3 Å, AsTe at 2.6 Å", "SrSn ends, before relaxing and in one cell of its face, in SrSn, SrSn at 2.2 Å"], "other_endings": [], "bonding": "shortest distance across 2.66 Å (Sn–As, the film's atom first); contacts within 1.17 times their covalent radii and 0.7 Å of both atoms' shortest: Sn–As 0.8 per nm² at 2.66 Å, Sn–Te 2.5 per nm² at 2.84–2.89 Å, Sr–As 2.5 per nm² at 3.12–3.25 Å, Sr–Te 9.9 per nm² at 3.16–3.61 Å", "structure": {"cell_A": [[0.0, 10.022, 0.0], [-12.065, 0.0, 0.0], [0.0, 0.0, 56.0]], "symbols": "Te As Te As Te Te As Te As Te Te As Te As Te Te As Te As Te Te As Te As Te Te As Te As Te Te As Te As Te Te As Te As Te Te As Te As Te Te As Te As Te Te As Te As Te Te As Te As Te Te As Te As Te Te As Te As Te Te As Te As Te Te As Te As Te Te As Te As Te Te As Te As Te Te As Te As Te Te As Te As Te Te As Te As Te Te As Te As Te Te As Te As Te Te As Te As Te Sr Sn Sr Sn Sr Sn Sr Sn Sr Sn Sr Sn Sr Sn Sr Sn Sr Sn Sr Sn Sr Sn Sr Sn Sr Sn Sr Sn Sr Sn Sr Sn Sr Sn Sr Sn Sr Sn Sr Sn Sr Sn Sr Sn Sr Sn Sr Sn", "substrate_atoms": 120, "positions_from_the_learned_potential_A": [[-6.03, 5.13, 7.11], [-8.04, 6.5, 8.31], [-4.03, 1.83, 8.53], [-6.04, 3.48, 9.65], [-6.04, 8.78, 9.96], [-4.02, 5.36, 10.68], [-8.05, 0.61, 10.99], [-6.04, 2.27, 12.11], [-6.03, 7.55, 12.28], [-8.04, 8.96, 13.49], [-4.02, 4.61, 14.48], [-6.03, 6.02, 15.69], [-6.03, 1.3, 15.87], [-4.02, 2.95, 16.97], [-4.02, 8.18, 17.24], [-6.03, 4.8, 18.03], [-6.03, 0.01, 18.3], [-4.02, 1.66, 19.41], [-4.02, 6.96, 19.59], [-6.03, 8.37, 20.79], [-6.03, 4.02, 21.79], [-8.04, 5.43, 22.99], [-4.02, 0.71, 23.17], [-6.03, 2.36, 24.28], [-6.03, 7.59, 24.55], [-4.02, 4.21, 25.33], [-8.04, 9.44, 25.6], [-6.03, 1.07, 26.71], [-6.03, 6.37, 26.89], [-8.04, 7.78, 28.1], [-4.02, 3.43, 29.09], [-6.04, 4.9, 30.15], [-6.0, 0.1, 30.5], [-4.09, 1.85, 31.67], [-3.82, 6.9, 32.14], [-6.06, 3.68, 32.5], [-6.05, 9.06, 32.95], [-4.12, 0.97, 34.27], [-3.18, 5.23, 34.1], [-6.81, 7.18, 35.55], [-2.01, 5.13, 7.11], [-4.02, 6.5, 8.31], [-0.01, 1.83, 8.53], [-2.02, 3.48, 9.65], [-2.02, 8.78, 9.96], [-0.0, 5.36, 10.68], [-4.03, 0.61, 10.99], [-2.02, 2.27, 12.11], [-2.01, 7.55, 12.28], [-4.02, 8.96, 13.49], [-0.0, 4.61, 14.48], [-2.01, 6.02, 15.69], [-2.01, 1.3, 15.87], [-0.0, 2.95, 16.97], [-0.0, 8.18, 17.24], [-2.01, 4.8, 18.03], [-2.01, 0.01, 18.3], [-0.0, 1.66, 19.41], [-0.0, 6.96, 19.59], [-2.01, 8.37, 20.79], [-2.01, 4.02, 21.79], [-4.02, 5.43, 22.99], [-0.0, 0.71, 23.17], [-2.01, 2.36, 24.28], [-2.01, 7.59, 24.55], [-0.0, 4.21, 25.33], [-4.02, 9.44, 25.6], [-2.01, 1.07, 26.71], [-2.01, 6.37, 26.89], [-4.02, 7.78, 28.1], [-0.0, 3.43, 29.09], [-2.02, 4.9, 30.26], [-2.03, 10.01, 30.62], [-11.85, 1.6, 31.5], [-11.97, 6.85, 32.17], [-1.95, 3.51, 32.54], [-1.76, 8.62, 32.86], [-11.83, 0.44, 34.25], [-1.11, 5.48, 35.35], [-3.48, 8.18, 36.5], [-10.06, 5.13, 7.11], [-0.0, 6.5, 8.31], [-8.05, 1.83, 8.53], [-10.06, 3.48, 9.65], [-10.06, 8.78, 9.96], [-8.05, 5.36, 10.68], [-0.01, 0.61, 10.99], [-10.06, 2.27, 12.11], [-10.05, 7.55, 12.28], [-12.06, 8.96, 13.49], [-8.04, 4.61, 14.48], [-10.05, 6.02, 15.69], [-10.05, 1.3, 15.87], [-8.04, 2.95, 16.97], [-8.04, 8.18, 17.24], [-10.05, 4.8, 18.03], [-10.05, 0.01, 18.3], [-8.04, 1.66, 19.41], [-8.04, 6.96, 19.59], [-10.05, 8.37, 20.79], [-10.05, 4.02, 21.79], [-12.06, 5.43, 22.99], [-8.04, 0.71, 23.17], [-10.05, 2.36, 24.28], [-10.05, 7.59, 24.55], [-8.04, 4.21, 25.33], [-12.06, 9.44, 25.6], [-10.05, 1.07, 26.71], [-10.05, 6.37, 26.89], [-12.06, 7.78, 28.1], [-8.04, 3.43, 29.09], [-10.06, 4.85, 30.28], [-10.02, 0.17, 30.36], [-8.1, 1.81, 31.5], [-7.88, 7.17, 31.72], [-10.04, 3.58, 32.59], [-9.89, 8.61, 33.05], [-8.03, 0.52, 34.03], [-8.88, 6.44, 34.06], [-9.97, 5.12, 36.7], [-9.43, 0.43, 48.89], [-0.94, 0.42, 48.87], [-0.11, 2.92, 46.56], [-8.7, 2.93, 46.54], [-9.47, 0.44, 44.23], [-0.85, 0.4, 44.23], [-0.16, 2.93, 41.91], [-8.73, 2.89, 41.96], [-9.49, 0.45, 39.68], [-0.8, 0.41, 39.61], [-0.12, 2.74, 36.6], [-8.53, 2.65, 37.25], [-3.4, 7.94, 48.89], [-6.97, 7.94, 48.87], [-6.14, 0.42, 46.56], [-2.66, 0.43, 46.54], [-3.44, 7.96, 44.23], [-6.89, 7.91, 44.23], [-6.18, 0.4, 41.93], [-2.68, 0.45, 41.93], [-3.46, 7.99, 39.72], [-6.93, 7.86, 39.69], [-6.15, 0.17, 36.94], [-2.75, 0.78, 37.51], [-9.43, 5.44, 48.89], [-0.94, 5.43, 48.87], [-0.11, 7.93, 46.56], [-8.7, 7.94, 46.54], [-9.47, 5.46, 44.23], [-0.85, 5.41, 44.23], [-0.15, 7.94, 41.93], [-8.78, 7.97, 41.97], [-9.45, 5.34, 39.8], [-0.84, 5.48, 39.64], [-0.21, 8.11, 36.73], [-8.8, 7.98, 37.54], [-3.4, 2.93, 48.89], [-6.97, 2.93, 48.87], [-6.14, 5.43, 46.56], [-2.66, 5.44, 46.54], [-3.44, 2.95, 44.23], [-6.89, 2.9, 44.23], [-6.18, 5.42, 41.95], [-2.73, 5.47, 41.96], [-3.49, 2.98, 39.77], [-6.87, 2.88, 39.62], [-5.62, 4.01, 35.78], [-2.72, 5.32, 37.47]], "relaxed_positions_A": [[-6.03, 5.13, 7.11], [-8.04, 6.5, 8.31], [-4.03, 1.83, 8.53], [-6.04, 3.48, 9.65], [-6.04, 8.78, 9.96], [-4.02, 5.36, 10.68], [-8.05, 0.61, 10.99], [-6.04, 2.27, 12.11], [-6.03, 7.55, 12.28], [-8.04, 8.96, 13.49], [-4.02, 4.61, 14.48], [-6.03, 6.02, 15.69], [-6.03, 1.3, 15.87], [-4.02, 2.95, 16.97], [-4.02, 8.18, 17.24], [-6.03, 4.8, 18.03], [-6.03, 0.01, 18.3], [-4.02, 1.66, 19.41], [-4.02, 6.96, 19.59], [-6.03, 8.37, 20.79], [-6.03, 4.02, 21.79], [-8.04, 5.43, 22.99], [-4.02, 0.71, 23.17], [-6.03, 2.36, 24.28], [-6.03, 7.59, 24.55], [-4.02, 4.21, 25.33], [-8.04, 9.44, 25.6], [-6.03, 1.07, 26.71], [-6.03, 6.37, 26.89], [-8.04, 7.78, 28.1], [-4.02, 3.43, 29.09], [-6.02, 4.87, 30.2], [-6.0, 0.07, 30.48], [-4.08, 1.87, 31.58], [-3.82, 6.83, 32.05], [-6.05, 3.6, 32.52], [-6.01, 9.14, 32.95], [-4.09, 0.75, 34.1], [-3.16, 5.22, 34.09], [-6.94, 7.22, 35.53], [-2.01, 5.13, 7.11], [-4.02, 6.5, 8.31], [-0.01, 1.83, 8.53], [-2.02, 3.48, 9.65], [-2.02, 8.78, 9.96], [-0.0, 5.36, 10.68], [-4.03, 0.61, 10.99], [-2.02, 2.27, 12.11], [-2.01, 7.55, 12.28], [-4.02, 8.96, 13.49], [0.0, 4.61, 14.48], [-2.01, 6.02, 15.69], [-2.01, 1.3, 15.87], [0.0, 2.95, 16.97], [0.0, 8.18, 17.24], [-2.01, 4.8, 18.03], [-2.01, 0.01, 18.3], [0.0, 1.66, 19.41], [0.0, 6.96, 19.59], [-2.01, 8.37, 20.79], [-2.01, 4.02, 21.79], [-4.02, 5.43, 22.99], [0.0, 0.71, 23.17], [-2.01, 2.36, 24.28], [-2.01, 7.59, 24.55], [0.0, 4.21, 25.33], [-4.02, 9.44, 25.6], [-2.01, 1.07, 26.71], [-2.01, 6.37, 26.89], [-4.02, 7.78, 28.1], [0.0, 3.43, 29.09], [-2.02, 4.87, 30.26], [-2.0, 10.02, 30.46], [-11.85, 1.7, 31.14], [-11.99, 6.8, 32.12], [-1.93, 3.47, 32.56], [-1.77, 8.61, 32.72], [-11.86, 0.11, 34.4], [-1.09, 5.41, 35.37], [-3.47, 8.2, 36.46], [-10.06, 5.13, 7.11], [-0.0, 6.5, 8.31], [-8.05, 1.83, 8.53], [-10.06, 3.48, 9.65], [-10.06, 8.78, 9.96], [-8.05, 5.36, 10.68], [-0.01, 0.61, 10.99], [-10.06, 2.27, 12.11], [-10.05, 7.55, 12.28], [-12.06, 8.96, 13.49], [-8.04, 4.61, 14.48], [-10.05, 6.02, 15.69], [-10.05, 1.3, 15.87], [-8.04, 2.95, 16.97], [-8.04, 8.18, 17.24], [-10.05, 4.8, 18.03], [-10.05, 0.01, 18.3], [-8.04, 1.66, 19.41], [-8.04, 6.96, 19.59], [-10.05, 8.37, 20.79], [-10.05, 4.02, 21.79], [-12.06, 5.43, 22.99], [-8.04, 0.71, 23.17], [-10.05, 2.36, 24.28], [-10.05, 7.59, 24.55], [-8.04, 4.21, 25.33], [-12.06, 9.44, 25.6], [-10.05, 1.07, 26.71], [-10.05, 6.37, 26.89], [-12.06, 7.78, 28.1], [-8.04, 3.43, 29.09], [-9.81, 5.06, 30.44], [-10.0, 0.15, 30.21], [-8.14, 1.77, 31.45], [-8.0, 6.88, 31.63], [-10.01, 3.53, 32.58], [-9.99, 8.64, 33.02], [-8.07, 0.53, 33.97], [-9.04, 6.5, 34.07], [-9.92, 4.78, 36.64], [-9.41, 0.41, 48.93], [-0.92, 0.4, 48.91], [-0.09, 2.9, 46.61], [-8.68, 2.91, 46.59], [-9.45, 0.42, 44.27], [-0.84, 0.38, 44.27], [-0.17, 2.88, 41.95], [-8.75, 2.88, 42.02], [-9.47, 0.49, 39.71], [-0.84, 0.36, 39.61], [-0.13, 2.58, 36.58], [-8.33, 2.52, 37.27], [-3.38, 7.92, 48.93], [-6.96, 7.92, 48.91], [-6.12, 0.4, 46.61], [-2.65, 0.41, 46.59], [-3.42, 7.94, 44.27], [-6.87, 7.89, 44.27], [-6.17, 0.41, 41.97], [-2.66, 0.41, 41.97], [-3.44, 7.95, 39.7], [-6.9, 7.9, 39.71], [-6.14, 0.14, 36.99], [-2.81, 0.77, 37.49], [-9.41, 5.42, 48.93], [-0.92, 5.41, 48.91], [-0.09, 7.91, 46.61], [-8.68, 7.92, 46.59], [-9.45, 5.44, 44.27], [-0.84, 5.39, 44.27], [-0.16, 7.91, 41.91], [-8.75, 7.92, 41.96], [-9.41, 5.3, 39.72], [-0.83, 5.35, 39.65], [-0.21, 7.97, 36.92], [-8.8, 7.95, 37.62], [-3.38, 2.91, 48.93], [-6.96, 2.91, 48.91], [-6.12, 5.41, 46.61], [-2.65, 5.42, 46.59], [-3.42, 2.93, 44.27], [-6.87, 2.88, 44.27], [-6.17, 5.4, 41.98], [-2.7, 5.45, 41.97], [-3.49, 2.9, 39.8], [-6.87, 2.9, 39.75], [-5.64, 4.15, 35.9], [-2.67, 5.23, 37.5]], "largest_force_eV_per_A": 0.05}, "notes_on_the_results": {"warnings": ["The Fermi level has reached r²SCAN's own conduction band, whose carriers hold it back, so the barriers are less sure. The edges are read just behind the relaxed atoms.", "The joined cell has rearranged, moving an atom of Te in As₂Te₃ by 2.7 Å and an atom of Sr in SrSn by 2.1 Å, and another search could end elsewhere.", "The crystals have begun to react or mix, and the values include that. These atoms have lost at least half of their shortest bonds to their own crystal, and are bonded to the other: 1 As of As₂Te₃ (from Te to Sn) and 1 Te of As₂Te₃ (from As to Sn)."]}, "run_times": ["structure search with the learned potential PET-MAD and D3 (168 atoms): 589 s on 16 vCPUs (AMD EPYC).", "r²SCAN+rVV10 potentials and edges of a bulk crystal in our DFT code (10 atoms): 6 s on 16 vCPUs (AMD EPYC).", "HSE06 band edges of a bulk crystal in our DFT code (10 atoms): 19 s on 16 vCPUs (AMD EPYC).", "r²SCAN+rVV10 relaxation of a slab in our DFT code, 3 runs (48 to 168 atoms): 47 to 1,829 s each on 16 vCPUs (AMD EPYC, Intel Xeon).", "r²SCAN+rVV10 single point of a slab in our DFT code (168 atoms): 372 s on 60 vCPUs (AMD EPYC).", "r²SCAN+rVV10 single point of a slab in our DFT code, 2 runs (48 to 120 atoms): 86 to 355 s each on 16 vCPUs (Intel Xeon)."]}